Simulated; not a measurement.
{"subject": "a clean grain boundary", "material": "C (diamond)", "boundary": "Σ75 (7-51)[11-2] symmetric tilt boundary", "method": "Plane-wave PAW DFT in our DFT code, at 0 K, without vibrations or spin–orbit coupling. The cell is a periodic bicrystal of 96 atoms, with two equivalent boundaries about 10 Å apart. r²SCAN relaxed its atoms (to 0.01 eV/Å, from a shaken start in place of the program's test for saddles) and its third vector, with the other two held at r²SCAN's bulk lattice. The boundary's energy is the bicrystal's excess over the perfect crystal, on the same k-points in the plane. The work of separation is the energy to part one boundary into two faces in 2 times its repeat, so it has no plastic work and no larger reconstruction. The faces are as the cut leaves them, and may keep part of the boundary. They may also be rough, or rebuild within that repeat as they relax. r²SCAN relaxed the faces on a coarser mesh, and their energy is on one as fine as the bicrystal's. Wherever its k-points in the plane aren't the bicrystal's, the work counts from a further single point of the bicrystal on them. The values in HSE06 and PBEsol are single points on r²SCAN's structures, scaled evenly to each method's own bulk volume. The bicrystal's mesh has 15 k-points (12 in HSE06), a Gaussian smearing of 0.01 eV is extrapolated to none, and the smooth cutoff's middle is 450 eV in r²SCAN, 390 eV in HSE06 and 450 eV in PBEsol. The search for lower electronic states was on for these energies.", "search": "Potentials only proposed the structures. 918 trials, many with annealing, varied the grains' slide and the boundary's number of atoms, in repeats of up to 2 coincidence cells. Most ran on Tersoff's and Kumagai's potentials for silicon, scaled to this lattice, and the learned potential PET-MAD ranked the best. The first two searches, which were independent, ended on the same energy. No other form came close on the potential, and r²SCAN relaxed this one. The cut is the weaker in r²SCAN of the two weakest that the potential found in 1,790 trials, in the boundary's own repeat and a larger one. It tried flat and wavy cuts, and others from annealing which side each atom goes to, on a fitted count of broken bonds.", "lab_check": "Our energies of semiconductors' boundaries have no lab check, as we found no usable measurement in Si or Ge.", "our_tests": "These are of samples from all our crystals. Of 62 boundaries searched again, about three times as long and from other seeds, 4 fell by 3 to 5% in energy and no other by over 1%. In 30, grains 1.7 times as thick changed the energy by 1.3% on average (at most 6.5%), and the excess volume by 0.03 Å (10% of its mean). Relaxing 13 again, with no symmetry and the program's own tolerances and test for saddles, left 12 within 0.5%, while one grain of the other transformed. On six, VASP's r²SCAN was within 3% of our DFT code's in the work of separation, and in the energy within 4%, or 0.003 J/m² for a twin of 0.02.", "doubts": ["Its work of separation is an upper bound, as a larger repeat or a further search may find a weaker cut.", "Some of these results are doubtful; see the notes after them."], "geometry": {"relation": "The upper grain is the lower one turned by 180° about the boundary's normal.", "disorientation_deg": 23.1, "lower_grain's_directions": {"x": "[11-2]", "y": "[354]"}, "r²SCAN_lattice_constants_A": [3.56, 3.56, 3.56], "in_series": ["symmetric tilt about [11-2], at 23.1° (the tilt angle, which is 0° on (1-10))"]}, "boundary_energy_J_m2": {"r²SCAN": 3.074, "HSE06": 3.112, "PBEsol": 2.937}, "work_of_separation_J_m2": {"r²SCAN": 8.16, "HSE06": 8.89, "PBEsol": 8.75}, "agreement": "The methods agree on the sign of the boundary's energy, and span 6% of r²SCAN's value. The methods agree on the sign of the work of separation, and span 9% of r²SCAN's value.", "r²SCAN_plain_faces": {"about": "r²SCAN relaxed the perfect crystal's slab, 14 Å thick or more and in its smallest repeat, at the flat cut on this plane that the potential found weakest. Where the grains' planes differ, it's the mean of their two slabs. The work to those faces is the work of that cleaving less the boundary's energy.", "work_of_cleaving_the_perfect_crystal_J_m2": 11.52, "work_of_separation_to_those_faces_J_m2": 8.44}, "r²SCAN_form": {"about": "A bond joins atoms within 1.93 Å. An atom is disturbed if its nearest shells, of twelve or more atoms, lie, as a root mean square, over a tenth of the shortest bond from their places in either grain. A hole's radius is the distance from its middle to the nearest nucleus. Counts are for one boundary.", "excess_volume_A3_per_A2": 0.06, "repeat_in_coincidence_cells": 1, "repeat's_area_A2": 27.4, "the_boundary's_plane_is": "no mirror or glide plane", "disturbed_atoms_per_nm2": 69.2, "net_bonds_missing_per_nm2": 0.0, "bonds_cut_in_separation_per_nm2": 25.5, "shortest_distances_A": {"bicrystal": {"C–C": 1.48}, "bulk": {"C–C": 1.54}}, "roomiest_hole's_radius_A": {"bicrystal": 1.78, "bulk": 1.54}}, "r²SCAN_sites": {"about": "The 12 most disturbed of the boundary's unlike sites, and then the bulk's.", "columns": ["element", "height_over_the_boundary_A", "in_each_repeat", "bonds", "shortest_bond_A", "mean_bond_A", "voronoi_volume_A3", "bader_charge_e"], "rows": [["C", -0.43, 1, 4, 1.49, 1.54, 5.9, -0.02], ["C", -0.63, 1, 4, 1.49, 1.53, 5.7, -0.02], ["C", 0.79, 1, 4, 1.49, 1.53, 5.7, 0.02], ["C", 0.06, 1, 4, 1.5, 1.53, 5.6, -0.02], ["C", 0.91, 1, 4, 1.53, 1.54, 6.1, -0.05], ["C", -1.06, 1, 4, 1.5, 1.51, 5.3, 0.01], ["C", 0.18, 1, 4, 1.48, 1.51, 5.3, 0.01], ["C", -1.77, 1, 4, 1.5, 1.53, 5.7, 0.01], ["C", 0.24, 1, 4, 1.5, 1.58, 6.2, -0.01], ["C", -0.98, 1, 4, 1.48, 1.5, 5.2, 0.0], ["C", -1.1, 1, 4, 1.53, 1.58, 6.2, -0.01], ["C", 0.34, 1, 4, 1.54, 1.58, 6.1, 0.0], ["C", "bulk", null, 4, 1.54, 1.54, 5.6, 0.0]]}, "band_edges_eV": {"about": "The bicrystal's levels are of its sampled k-points alone, which can miss their extremes by tenths of an eV, and a level within about 0.05 eV of an edge can't be told from it. The grains' edges are the perfect crystal's, aligned by the potentials at the atoms in their middles, and where the grains differ, the edge nearer to midgap is taken, and their offset alone narrows the cell's gap. A level beyond its edge, or a gap wider than the crystal's, comes from that sampling or the thin grains, and means only that no level was found in the gap there.", "r²SCAN": {"gap": 4.66, "the_perfect_crystal's_gap": 4.36, "highest_filled_level_over_the_valence_edge": -0.17, "lowest_empty_level_over_the_conduction_edge": 0.13}, "HSE06": {"gap": 5.64, "the_perfect_crystal's_gap": 5.36, "highest_filled_level_over_the_valence_edge": -0.18, "lowest_empty_level_over_the_conduction_edge": 0.1}, "PBEsol": {"gap": 4.33, "the_perfect_crystal's_gap": 4.04, "highest_filled_level_over_the_valence_edge": -0.16, "lowest_empty_level_over_the_conduction_edge": 0.13}}, "r²SCAN_structure": {"about": "The relaxed bicrystal, in Cartesian Å. One boundary lies at z = 9.93, and the other at about 0.", "cell": [[4.36, 0.0, 0.0], [-2.18, 6.293, 0.0], [0.0, 0.0, 19.856]], "atoms": ["C -1.35 5.84 0.06", "C 2.22 0.16 0.18", "C 2.21 1.65 0.24", "C -0.68 2.08 0.34", "C -0.67 3.56 0.79", "C 0.72 4.20 0.91", "C 0.74 5.68 1.30", "C 2.23 6.10 1.35", "C 0.04 1.35 1.53", "C 1.47 1.91 1.61", "C 1.50 3.40 1.96", "C 2.93 3.86 2.10", "C -1.42 5.38 2.46", "C 0.02 5.91 2.58", "C 2.20 1.14 2.80", "C 3.66 1.62 2.89", "C -0.69 3.12 3.22", "C 0.75 3.64 3.33", "C 0.75 5.14 3.68", "C 2.21 5.64 3.78", "C 0.03 0.87 4.03", "C 1.48 1.39 4.13", "C 1.48 2.89 4.46", "C 2.94 3.38 4.57", "C -1.42 4.88 4.91", "C 0.03 5.39 5.01", "C 2.20 0.63 5.26", "C 3.66 1.12 5.35", "C -0.69 2.63 5.71", "C 0.76 3.14 5.81", "C 0.75 4.63 6.15", "C 2.21 5.13 6.25", "C 0.03 0.36 6.46", "C 1.47 0.88 6.58", "C 1.49 2.40 6.94", "C 2.95 2.88 7.07", "C -1.43 4.37 7.43", "C 0.02 4.89 7.51", "C 2.18 0.12 7.68", "C 3.66 0.60 7.73", "C -0.64 2.09 8.16", "C 0.77 2.67 8.30", "C 0.72 4.17 8.72", "C 2.17 4.66 8.83", "C 2.16 6.18 8.87", "C 1.40 0.39 8.95", "C 1.51 1.84 9.30", "C 3.07 1.89 9.50", "C 3.53 0.46 9.99", "C -0.04 6.14 10.11", "C -0.03 4.64 10.17", "C 2.86 4.21 10.27", "C 2.85 2.73 10.71", "C 1.46 2.10 10.84", "C 1.44 0.62 11.23", "C -0.05 0.19 11.27", "C 2.14 4.94 11.46", "C 0.71 4.39 11.54", "C 0.68 2.90 11.89", "C -0.75 2.44 12.02", "C 3.60 0.92 12.39", "C 2.16 0.38 12.51", "C -0.02 5.15 12.72", "C -1.48 4.67 12.81", "C 2.87 3.17 13.15", "C 1.43 2.65 13.25", "C 1.43 1.15 13.61", "C -0.03 0.66 13.71", "C 2.15 5.42 13.95", "C 0.70 4.91 14.06", "C 0.70 3.41 14.39", "C -0.76 2.92 14.50", "C 3.60 1.42 14.84", "C 2.15 0.90 14.94", "C -0.02 5.67 15.19", "C -1.48 5.17 15.28", "C 2.87 3.66 15.64", "C 1.42 3.15 15.74", "C 1.43 1.66 16.08", "C -0.03 1.16 16.17", "C 2.15 5.94 16.39", "C 0.71 5.41 16.51", "C 0.69 3.89 16.87", "C -0.77 3.41 17.00", "C 3.61 1.92 17.36", "C 2.16 1.40 17.43", "C 0.00 6.17 17.61", "C -1.48 5.69 17.66", "C 2.82 4.20 18.09", "C 1.41 3.63 18.23", "C 1.46 2.12 18.65", "C 0.01 1.63 18.75", "C 0.02 0.11 18.80", "C 0.78 5.90 18.88", "C 0.67 4.45 19.22", "C -0.89 4.40 19.43"]}, "notes_on_the_results": {"doubts": ["The boundaries' dipoles leave a field in the grains, of about 0.2 V across one, which shifts this cell's levels.", "In r²SCAN, HSE06 and PBEsol the cleaved cell is spin-polarised."]}, "run_times": ["search for the boundary's low forms, on Tersoff's potential for silicon (in LAMMPS) and the learned potential PET-MAD: 1,114 s on 16 vCPUs (AMD EPYC).", "search for the boundary's low forms, on Kumagai's potential for silicon (in LAMMPS) and the learned potential PET-MAD: 498 s on 16 vCPUs (Intel Xeon).", "r²SCAN relaxation of the bulk, in our DFT code (2 atoms): 4 s on 16 vCPUs (AMD EPYC).", "r²SCAN relaxation of one form of the boundary, with single points of it and of the perfect crystal, in our DFT code (96 atoms): 50 s on 16 vCPUs (Intel Xeon).", "r²SCAN single points of the bicrystal and the perfect crystal, in our DFT code (96 atoms): 67 s on 16 vCPUs (AMD EPYC).", "search for the weakest cut, on the learned potential PET-MAD, 2 runs (96 to 192 atoms): 59 to 118 s each on 16 vCPUs (Intel Xeon).", "r²SCAN relaxation and single point of the cleaved cell, in our DFT code, 3 runs (70 to 96 atoms): 191 to 719 s each on 16 vCPUs (AMD EPYC, Intel Xeon).", "search for the weakest cut, by annealing on broken bonds and then on the learned potential PET-MAD, 6 runs (96 to 192 atoms): 102 to 334 s each on 16 vCPUs (AMD EPYC, Intel Xeon).", "r²SCAN relaxation and single point of the cleaved cell, in our DFT code, 2 runs (192 atoms): 56 to 88 s each on one H100.", "r²SCAN single point of the bicrystal, on the k-points of its wider cleaved cell, in our DFT code (96 atoms): 10 s on one H100.", "HSE06 relaxation of the bulk, in our DFT code (2 atoms): 16 s on 16 vCPUs (AMD EPYC).", "HSE06 single points of the bicrystal and the perfect crystal, in our DFT code (96 atoms): 32 s on one H100.", "HSE06 single point of the cleaved cell, in our DFT code (192 atoms): 86 s on one H100.", "HSE06 single point of the bicrystal, on the k-points of its wider cleaved cell, in our DFT code (96 atoms): 24 s on one H100.", "PBEsol relaxation of the bulk, in our DFT code (2 atoms): 5 s on 16 vCPUs (AMD EPYC).", "PBEsol single points of the bicrystal and the perfect crystal, in our DFT code (96 atoms): 60 s on 16 vCPUs (Intel Xeon).", "PBEsol single point of the cleaved cell, in our DFT code (192 atoms): 38 s on one H100.", "PBEsol single point of the bicrystal, on the k-points of its wider cleaved cell, in our DFT code (96 atoms): 15 s on one H100.", "search for the perfect crystal's weakest flat cut, on the learned potential PET-MAD (70 atoms): 29 s on 8 vCPUs (AMD EPYC)."]}